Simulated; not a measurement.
{"step": "CH3CH(CH3)NCCH3* → CH3CH(CH3)NCCH2* + H*", "face": "NiSi(010)", "method": "r²SCAN+rVV10 single points in two plane-wave PAW programs, our DFT code and VASP 6.6.1 (at 600 eV, mostly on its GW or hard potentials, with real-space projectors and from a rough start in RPBE), on a saddle and the minima on its two sides, as rev-vdW-DF2 made them from a learned potential's path. They share the slab of 80 atoms, the k-mesh and the smearing. Both values are without spin, so that they can be compared. rev-vdW-DF2 found no moment at the saddle, though r²SCAN may have a lower, magnetic state. The minima needn't be the lowest states of the reactants and products, and a star marks what is adsorbed. This tests the programs, and says nothing of the functional's own error.", "bonded": {"before": "C to 1 Si; N to 1 Si", "top": "C to 1 Ni; H to 1 Ni; C to 1 Ni and 1 Si; N to 1 Si", "after": "C to 1 Ni; H to 1 Ni and 1 Si; C to 1 Ni and 1 Si; N to 1 Si"}, "top_above_the_minimum_before_it_eV": {"our DFT code": 0.919, "VASP": 0.913, "difference": "0.006 eV, 0.7% of their mean size"}, "top_above_the_minimum_after_it_eV": {"our DFT code": 0.343, "VASP": 0.343, "difference": "0.000 eV, 0.0% of their mean size"}, "run_times": ["r²SCAN+rVV10 single point on a slab in our DFT code, with a search for lower electronic states, 3 runs (96 atoms): 136 to 339 s each on 16 vCPUs (AMD EPYC, Intel Xeon)."]}